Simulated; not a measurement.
{"film": "amorphous In–Ga–Zn oxide (In:Ga:Zn = 3:1:1)", "defect": "an oxygen vacancy", "series": "Oxygen vacancies in amorphous In–Ga–Zn oxide (In:Ga:Zn = 3:1:1), from site to site", "method": "Plane-wave PAW DFT in our DFT code, at the one k-point (¼, ¼, ¼) and at the film's own fixed lattice. r²SCAN found the structures, with the middle of a smooth cutoff at 330 eV in the searches and then at 540 eV. HSE06, DD-PBE0 and HISS are single points at those structures, at 510 eV. DD-PBE0 has 1/ε∞ = 0.26 of exact exchange, by the film's calculated ε∞, and HISS is a double range-separated hybrid. An even number of electrons was relaxed without spin, and then tested for a lower magnetic state in r²SCAN, but in the hybrids only at saddles with a narrow gap. \"HSE06, relaxed\" is no single point, but has each structure converged again in HSE06. At each charge DFT relaxed starting structures about the site, and for a full shell that stayed there a learned potential proposed more. The lowest form at the site was taken, which needn't be the lowest in the cell. Where hops were searched, it then settled, step by step, into any lower minimum that it reaches with its electrons kept, either over less than 0.2 eV or, if that minimum is no hop away, by a way no higher than its lowest hop. Values are for the settled form unless they say otherwise. A vacancy lies at that O site of the perfect film which is left over when all O are matched to those by the least movement, so it can move while trapped electrons stay on some of the same metals. An ionised one often settles at another site, and its main level then includes that move. Annealing, which wasn't done, would let an ionised one find lower sites and the glass close up further about it, and so raise its levels. A hop moves an O or H by over 1.5 Å to another site, or changes what an H is bonded to. It keeps any trapped electrons at every minimum and saddle on its way, and in r²SCAN has a barrier back of at least 0.15 eV. Its barrier is r²SCAN's highest saddle over the start, with no zero-point energy or correction for images. Where it has several, those within 0.1 eV of that one were tested too, and some lower ones, as where its prefactor is large. Its rate adds the waiting time over any of them that lengthens the wait by a quarter or more in some method. An untested one may still be the slowest. A rate is along that one way, and counts no time in any minimum but the start. A hop's end may fall further. A single hop may be undone, so these aren't the activation energies of diffusion. Climbing-image nudged elastic bands (NEBs) ran towards the likeliest neighbouring minima. A saddle was sought at each hump, and any that converged was relaxed down both sides, until saddles, or NEBs with no hump, joined the two ends, or a few rounds had run. The lowest hops found are given, with each sort of end in turn. Rates are from harmonic transition-state theory with quantum modes and no thermal expansion, times Skodje and Truhlar's tunnelling factor for a parabolic barrier. A prefactor is one saddle's rate divided by exp(−barrier/kT), so it includes the zero-point energy, which the barrier leaves out. Every method's rate has r²SCAN's prefactor, in which any other mode within 15 cm⁻¹ of zero counts as 15. The modes are the whole cell's, at the lower cutoff. Structures and charges are r²SCAN's. In, Ga and Zn count as bonded to O within 2.65, 2.35 and 2.5 Å, and to H within 2.45, 2.2 and 2.25. A bond to O is broken or made if it passes that by 0.15 Å on both sides. Coordinates are in Å from the O, the vacant site, the H or the middle of two H.", "film's_making": "The film is modelled by 8 cubic, periodic and stoichiometric cells of 168 atoms, with no surface and no hydrogen of their own. A learned potential cooled each from a melt, at 10 K/ps from 1,900 to 700 K, at no pressure. r²SCAN relaxed the cells to zero pressure, though a cube keeps a shear stress of about 1 GPa, and aged them: it put a vacancy (neutral, and +2) or a proton at each O, or a hydride beside each metal atom, relaxed, undid that and relaxed again, and kept any form that was over 0.04 eV lower with no O–O or metal–metal bond. A wider search can still find lower ones. A sputtered or ALD film isn't made so, and its structure may differ.", "known_errors": "At 34 sites r²SCAN's search was repeated with twice the effort and another seed. Of their 50 lowest barriers, 37 stayed within 0.05 eV. The rest moved by a median of 24%, and three several-fold, mostly as the defect began in another form. At the full cutoff and with opposite finite differences, 12 hops' r²SCAN prefactors moved by 0.08 of a decade (root mean square; 20%), but the harmonic approximation itself wasn't tested. Converged again in cells eight times as large, in r²SCAN at the lower cutoff, 61 barriers moved by 0.10 eV (root mean square; 12% of their mean), and most where the defect rearranges the film widely. Nine more had saddles whose filled level lay over r²SCAN's conduction edge or within 0.3 eV of it, and at least four of those ionised. Even with their electrons kept at the defect, the nine fell by 25% on average (17% in HSE06 at those structures), and two by over 75%. At the same structures, 31 r²SCAN barriers differed in VASP by 0.05 eV (root mean square; 6%). Against the RPA at the same structures, 36 barriers of defects with H were on average 12% lower in r²SCAN, and 7 to 8% in HSE06 and DD-PBE0, while HISS's scattered by 12%. For 24 of bare vacancies, the root mean square difference was 5% in HSE06 and DD-PBE0, 10% in r²SCAN and 14% in HISS. ", "lab_check": "We found no measured barrier or rate that is known to be this defect's, so these values are unchecked. Models of films' anneals and transistors' drift that were built on like calculations have missed their tests against measurements.", "cell": {"atoms": "In42 Ga14 Zn14 O98", "side_Å": 13.0, "film's_density_g/cm³": 6.27}, "site": "cell 3, site 136 (In3Ga), an O that was chosen at random, apart from its cell's others", "charges": [{"charge": "+2", "start": {"vacant_O_site_in_the_perfect_film": {"its_metals_(and_how_many_O_each_has)": "Ga at 1.87 Å (5 O), In at 2.18 Å (5 O), In at 2.25 Å (6 O), In at 2.30 Å (5 O)", "Bader_charge_e": -1.31, "electron's_potential_energy_over_the_mean_at_O_eV": -0.34}}, "search": "12 relaxations at neighbouring places, 33 NEBs and 29 saddles", "hops": [{"hop": "the vacancy moves", "saddles_on_the_way": 2, "film's_change": {"furthest_move": "O by 2.14 Å", "move_over_0.5_Å": "3 O and 2 Zn", "bonds_broken": "1 In–O, 1 Ga–O and 2 Zn–O", "bonds_made": "4 In–O and 3 Zn–O"}, "saddle": {"its_unstable_mode_moves_most": "O", "moving_O's_metals": "Ga at 1.76 Å (4 O), In at 2.01 Å (5 O)", "atoms_within_3.5_Å_of_the_moving_O_xyz": "O 0.00 0.00 0.00; Ga -0.92 0.16 1.50; In 0.45 0.90 -1.74; Ga 2.54 0.05 0.41; O -0.07 -1.06 -2.49; O -0.44 -1.45 2.28; O 2.46 0.73 -1.27; O -0.41 1.76 2.32; In -2.06 -1.33 -1.71; O -0.19 3.00 -0.45; O 2.47 -1.77 0.88; O 2.31 1.41 1.73; Zn 0.89 2.84 1.19; Ga 1.32 -1.91 2.32; O -2.67 0.01 2.14; O -1.79 -2.90 -0.39", "imaginary_wavenumber_cm⁻¹": 174}, "end": {"metals_about_the_emptied_site": "InGa2"}, "end_over_the_start_eV": {"r²SCAN": -1.39, "HSE06": -1.35, "DD-PBE0": -1.36, "HISS": -1.38, "HSE06, relaxed": -1.36}, "barrier_eV": {"r²SCAN": 0.3, "HSE06": 0.33, "DD-PBE0": 0.33, "HISS": 0.37, "HSE06, relaxed": 0.31}, "barrier's_range_across_methods": {"eV": 0.07, "percent_of_their_mean": 20}, "zero-point_change_eV": -0.02, "other_saddles_that_slow_it": [{"over_r²SCAN's_highest_eV": {"r²SCAN": -0.17, "HSE06": -0.19, "DD-PBE0": -0.19, "HISS": -0.23}, "imaginary_wavenumber_cm⁻¹": 51, "zero-point_change_eV": -0.01, "prefactor_THz": {"100 °C": 14.0, "250 °C": 14.0, "400 °C": 14.0}}], "rates": {"100 °C": {"prefactor_THz": 66.0, "log10_of_the_rate_per_second": {"r²SCAN": 9.7, "HSE06": 9.4, "DD-PBE0": 9.4, "HISS": 8.8, "HSE06, relaxed": 9.6}, "range_in_decades": 0.9}, "250 °C": {"prefactor_THz": 65.0, "log10_of_the_rate_per_second": {"r²SCAN": 10.9, "HSE06": 10.6, "DD-PBE0": 10.6, "HISS": 10.2, "HSE06, relaxed": 10.8}, "range_in_decades": 0.6}, "400 °C": {"prefactor_THz": 65.0, "log10_of_the_rate_per_second": {"r²SCAN": 11.4, "HSE06": 11.3, "DD-PBE0": 11.3, "HISS": 11.0, "HSE06, relaxed": 11.4}, "range_in_decades": 0.4}}, "notes": ["Its rates count the other saddle given too, while the barrier and the prefactor beside them are those of r²SCAN's highest alone. A height over it is from single points at both saddles, as the search left them, with spin tested only at a narrow gap. Relaxed HSE06 takes HSE06's."]}, {"hop": "the vacancy moves", "saddles_on_the_way": 2, "film's_change": {"furthest_move": "O by 2.42 Å", "move_over_0.5_Å": "7 O, 1 Zn and 1 In", "bonds_broken": "3 In–O and 4 Zn–O", "bonds_made": "5 In–O, 1 Ga–O and 2 Zn–O"}, "saddle": {"its_unstable_mode_moves_most": "O", "moving_O's_metals": "Ga at 2.05 Å (5 O), In at 2.07 Å (5 O), In at 2.23 Å (5 O), Zn at 2.43 Å (4 O)", "atoms_within_3.5_Å_of_the_moving_O_xyz": "O 0.00 0.00 0.00; Ga 0.13 -1.54 1.35; In -1.72 1.14 -0.02; In 1.32 -0.93 -1.54; Zn 1.80 0.85 1.40; O 1.58 -2.01 0.27; O 0.61 -0.16 2.55; O 0.58 0.40 -2.94; O -1.70 -1.76 1.98; O -2.22 1.22 -2.09", "imaginary_wavenumber_cm⁻¹": 68}, "end": {"metals_about_the_emptied_site": "In3Zn"}, "end_over_the_start_eV": {"r²SCAN": 0.0, "HSE06": 0.02, "DD-PBE0": 0.03, "HISS": 0.09, "HSE06, relaxed": 0.02}, "barrier_eV": {"r²SCAN": 0.57, "HSE06": 0.58, "DD-PBE0": 0.58, "HISS": 0.64, "HSE06, relaxed": 0.58}, "barrier's_range_across_methods": {"eV": 0.07, "percent_of_their_mean": 11}, "zero-point_change_eV": 0.01, "rates": {"100 °C": {"prefactor_THz": 1.2, "log10_of_the_rate_per_second": {"r²SCAN": 4.4, "HSE06": 4.3, "DD-PBE0": 4.2, "HISS": 3.4, "HSE06, relaxed": 4.3}, "range_in_decades": 0.9}, "250 °C": {"prefactor_THz": 1.2, "log10_of_the_rate_per_second": {"r²SCAN": 6.6, "HSE06": 6.5, "DD-PBE0": 6.5, "HISS": 5.9, "HSE06, relaxed": 6.6}, "range_in_decades": 0.6}, "400 °C": {"prefactor_THz": 1.2, "log10_of_the_rate_per_second": {"r²SCAN": 7.8, "HSE06": 7.8, "DD-PBE0": 7.7, "HISS": 7.3, "HSE06, relaxed": 7.8}, "range_in_decades": 0.5}}}, {"hop": "the vacancy moves", "saddles_on_the_way": 1, "film's_change": {"furthest_move": "O by 3.05 Å", "move_over_0.5_Å": "3 O", "bonds_broken": "4 In–O, 1 Ga–O and 1 Zn–O", "bonds_made": "3 In–O and 1 Ga–O"}, "saddle": {"its_unstable_mode_moves_most": "O", "moving_O's_metals": "In at 2.07 Å (5 O), In at 2.07 Å (5 O), In at 2.31 Å (6 O)", "atoms_within_3.5_Å_of_the_moving_O_xyz": "O 0.00 0.00 0.00; In -1.20 0.25 1.66; In 1.12 -1.17 -1.29; In -1.14 1.54 -1.30; O 0.15 0.39 -2.55; O -0.87 2.29 1.10; O -2.76 0.38 -0.50; O 0.62 0.09 2.80; O 1.27 -2.63 0.20; Ga 2.33 0.12 1.98; In -2.72 -1.68 -0.85; O 0.25 3.06 -1.47; In 0.92 3.28 0.46", "imaginary_wavenumber_cm⁻¹": 104}, "end": {"metals_about_the_emptied_site": "In4"}, "end_over_the_start_eV": {"r²SCAN": -0.72, "HSE06": -0.7, "DD-PBE0": -0.69, "HISS": -0.68, "HSE06, relaxed": -0.68}, "barrier_eV": {"r²SCAN": 0.7, "HSE06": 0.61, "DD-PBE0": 0.61, "HISS": 0.56, "HSE06, relaxed": 0.62}, "barrier's_range_across_methods": {"eV": 0.13, "percent_of_their_mean": 22}, "zero-point_change_eV": 0.01, "rates": {"100 °C": {"prefactor_THz": 2.6, "log10_of_the_rate_per_second": {"r²SCAN": 3.0, "HSE06": 4.1, "DD-PBE0": 4.1, "HISS": 4.8, "HSE06, relaxed": 4.0}, "range_in_decades": 1.8}, "250 °C": {"prefactor_THz": 2.9, "log10_of_the_rate_per_second": {"r²SCAN": 5.7, "HSE06": 6.6, "DD-PBE0": 6.6, "HISS": 7.0, "HSE06, relaxed": 6.4}, "range_in_decades": 1.3}, "400 °C": {"prefactor_THz": 3.0, "log10_of_the_rate_per_second": {"r²SCAN": 7.3, "HSE06": 7.9, "DD-PBE0": 7.9, "HISS": 8.3, "HSE06, relaxed": 7.8}, "range_in_decades": 1.0}}}]}, {"charge": "0", "start": {"vacant_O_site_in_the_perfect_film": {"its_metals_(and_how_many_O_each_has)": "Ga at 1.87 Å (5 O), In at 2.18 Å (5 O), In at 2.25 Å (6 O), In at 2.30 Å (5 O)", "Bader_charge_e": -1.31, "electron's_potential_energy_over_the_mean_at_O_eV": -0.34}, "trapped_electrons": {"of_the_highest_filled_level": "Ga with 3 O has 20% (and gains 0.76 e), In with 4 O has 11% (and gains 0.39 e)", "closest_of_those_metals": "Ga–In at 2.66 Å, against 3.02 in the perfect film"}}, "search": "13 relaxations at neighbouring places, 15 NEBs and 11 saddles", "ionising": "It can give electrons to the conduction band. In r²SCAN the lowest such way found has its top 0.52 eV over the start. That is only an upper bound, and has no rate, since the band lies well over its true edge at this k-point. That way is lower than any hop that was found at this charge, so in r²SCAN it would probably ionise first.", "hops": [{"hop": "the vacancy moves", "saddles_on_the_way": 1, "film's_change": {"furthest_move": "O by 2.88 Å", "move_over_0.5_Å": "3 O and 1 Ga", "bonds_broken": "2 In–O, 1 Ga–O and 1 Zn–O", "bonds_made": "1 In–O and 2 Ga–O"}, "saddle": {"its_unstable_mode_moves_most": "O", "moving_O's_metals": "In at 2.06 Å (5 O), Zn at 2.12 Å (5 O), In at 2.16 Å (4 O), Ga at 2.25 Å (5 O)", "atoms_within_3.5_Å_of_the_moving_O_xyz": "O 0.00 0.00 0.00; In -1.84 0.89 0.22; Zn 1.73 0.43 1.15; In 0.80 -1.37 -1.47; Ga 0.05 -1.87 1.24; O 1.93 -1.63 0.31; O 0.49 -0.52 2.46; O 0.49 0.00 -2.96; O -2.38 1.00 -1.80; O -1.76 -2.12 2.05; In 1.25 2.15 -2.40; O 2.25 2.34 1.26", "imaginary_wavenumber_cm⁻¹": 156}, "end": {"trapped_electrons": {"of_the_highest_filled_level": "In with 4 O has 26% (and gains 0.77 e), Zn with 4 O has 6% (and gains 0.11 e), In with 5 O has 6% (and gains 0.16 e)", "closest_of_those_metals": "In–Zn at 3.40 Å, against 3.48 in the perfect film"}, "metals_about_the_emptied_site": "In3Zn"}, "end_over_the_start_eV": {"r²SCAN": -0.12, "HSE06": -0.01, "DD-PBE0": 0.01, "HISS": 0.2, "HSE06, relaxed": -0.03}, "barrier_eV": {"r²SCAN": 1.27, "HSE06": 1.48, "DD-PBE0": 1.56, "HISS": 1.96, "HSE06, relaxed": 1.44}, "barrier's_range_across_methods": {"eV": 0.69, "percent_of_their_mean": 44}, "zero-point_change_eV": -0.07, "rates": {"100 °C": {"prefactor_THz": 38.0, "log10_of_the_rate_per_second": {"DD-PBE0": -7.5, "HSE06, relaxed": -5.9}, "range_in_decades": 1.6}, "250 °C": {"prefactor_THz": 28.0, "log10_of_the_rate_per_second": {"DD-PBE0": -1.6, "HSE06, relaxed": -0.5}, "range_in_decades": 1.1}, "400 °C": {"prefactor_THz": 25.0, "log10_of_the_rate_per_second": {"DD-PBE0": 1.7, "HSE06, relaxed": 2.6}, "range_in_decades": 0.9}}, "notes": ["At the saddle, in r²SCAN, HSE06 and HISS, the highest filled level lies over the conduction edge or within 0.3 eV of it, so in a larger cell the band may take its electrons.", "At the end, in r²SCAN, the highest filled level lies over the conduction edge or within 0.3 eV of it, so in a larger cell the band may take its electrons."]}]}], "note_on_the_runs": "A run of rough relaxations has up to four, with the time of all and the steps of the longest.", "run_times": ["rough r²SCAN relaxations of a search, in our DFT code, 7 runs (167 atoms): 57 to 458 s each on 8 vCPUs (AMD EPYC).", "rough r²SCAN bands, with their saddles and descents, in our DFT code, 48 runs (167 atoms): 108 to 1,845 s each on 8 vCPUs (AMD EPYC, Intel Xeon).", "r²SCAN saddle search and single point, in our DFT code, 5 runs (167 atoms): 337 to 708 s each on 8 vCPUs (AMD EPYC, Intel Xeon).", "single points in HSE06, DD-PBE0, HISS, with the search for lower states, in our DFT code, 8 runs (167 atoms): 37 to 114 s each on one H200.", "HSE06 saddle search and single point, in our DFT code, 4 runs (167 atoms): 27 to 37 s each on one H200.", "r²SCAN relaxation and single point, in our DFT code, 4 runs (167 atoms): 226 to 270 s each on 8 vCPUs (AMD EPYC).", "HSE06 relaxation and single point, in our DFT code, 4 runs (167 atoms): 19 to 27 s each on one H200.", "the whole cell's rough r²SCAN force constants, by finite differences, in our DFT code, 6 runs (167 atoms): 170 to 204 s each on one H200.", "the whole cell's rough r²SCAN force constants, by finite differences, in our DFT code (167 atoms): 188 s on one H100.", "single points in r²SCAN, HSE06, DD-PBE0, HISS, with the search for lower states, in our DFT code, 2 runs (167 atoms): 43 to 51 s each on one H100."]}